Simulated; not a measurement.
{"material": "P4₁2₁2 MgAs₄(100) on Ia-3 Gd₂O₃(110)", "family": "junctions of semiconductors and insulators", "design": {"substrate": "Gd2O3", "film": "MgAs4", "fit": 1}, "method": "One abrupt interface between two stoichiometric slabs in vacuum, at 0 K, with the film strained to the substrate. Indices are on the axes of each space group's standard setting. Each crystal was relaxed beforehand in r²SCAN+rVV10 in VASP. The learned potential PET-MAD ranked its faces and endings, and with D3 chose the arrangement, and but for magnetic metals and some other magnets set the film's thinning and inner displacements and each slab's far face, which DFT holds as they are. r²SCAN+rVV10 in our DFT code (PAW, 480 eV, dipole correction) relaxed up to 6 Å on each side of the interface, and the same atoms of each slab alone, for up to three pairs of endings. The values are those of the pair with the highest work of separation less the cost of its two cuts, which is the potential's less what the bare slabs gain in DFT. Band edges are those of the unstrained bulk crystals in HSE06, plus any spin–orbit shift from r²SCAN in VASP, lined up by the atoms' potentials in each slab's middle, and followed to the interface along any field there.", "check_against_measurements": {"summary": "The valence offsets were compared with published measurements on 103 pairs, whatever face was measured, and the conduction offsets on 40, many of them derived from measured gaps. They were 0.91 and 0.93 eV off (root mean square). Half of the valence offsets were within 0.38 eV, but 19 missed by over 1 eV, and the worst by 3.9 eV. Sorted afterwards, those with a face that is said to be made neutral by a partly filled plane, or with a warning of a field, did no better than predicting no change, and those with a gap of over 6 eV were about 1.2 eV off. The work and the dipole are unchecked. About a fifth of the library was added after this comparison: most of its magnets, ordered alloys and semimetals, every crystal of over 24 atoms, and those with Pr, Nd or a noble gas.", "properties": {"valence offset": {"bar": "missed, with a mean error in a change of 0.92 eV, against a bar of 0.35 and 1.76 for predicting no change", "least_change_taken_as_resolved": "0.95 eV"}, "conduction offset": {"bar": "missed, with a mean error in a change of 0.70 eV, against a bar of 0.35 and 1.42 for predicting no change", "least_change_taken_as_resolved": "0.95 eV"}}}, "known_limit": "Where our DFT code holds a lanthanide's 4f shell in the core, it uses pslibrary's PAW files with an added f projector. That projector was set by agreement with VASP, so a repeat in VASP isn't wholly independent.", "warnings": ["The 4f electrons of Gd are held in the core, as for a trivalent atom, by pslibrary's PAW files with an added f projector that was set by agreement with VASP.", "Only those faces of Gd₂O₃ that have small cells were tried, so it may have one of lower energy.", "Nothing tests how far the two crystals would react in time, or whether this interface could be grown. Other faces, endings or oxygen contents can give very different values."], "caution": "Some of these results are doubtful; see the notes after them.", "substrate": {"formula": "Gd2O3", "space_group": "Ia-3", "lattice_lengths_A": [10.717, 10.717, 10.717], "face": "(110)", "cells_in_the_ending": 1, "outer_planes_before_relaxing": "GdO₃, Gd₃O₂ at 0.4 Å, O at 0.6 Å, Gd₃O₃ at 2.1 Å", "on_the_relaxed_bare_face": "each element's outermost atom lies at a depth of 0.0 Å for O and 0.2 Å for Gd", "hse06_gap_eV": 5.39, "r2scan_rvv10_gap_without_spin_orbit_coupling_eV": 4.34, "spin_orbit_coupling_included": true, "bare_ionisation_energy_eV": 5.9, "bare_electron_affinity_eV": 0.5}, "film": {"formula": "MgAs4", "space_group": "P4_12_12", "lattice_lengths_A": [5.401, 5.401, 15.846], "face": "(100)", "cells_in_the_ending": 1, "outer_planes_before_relaxing": "Mg, As at 0.9 Å, As₂ at 1.5 Å, As at 2.0 Å (the cut goes through a plane of As₃, and leaves it partly filled, with As)", "on_the_relaxed_bare_face": "each element's outermost atom lies at a depth of 0.0 Å for As and 0.2 Å for Mg", "note": "The lattice lengths are the unstrained crystal's, and the bare levels the strained film's.", "hse06_gap_eV": 1.4, "r2scan_rvv10_gap_without_spin_orbit_coupling_eV": 1.08, "spin_orbit_coupling_included": true, "bare_ionisation_energy_eV": 4.71, "bare_electron_affinity_eV": 3.31}, "fit": "2 cells of MgAs₄(100) on 2 of Gd₂O₃(110), with [010] along [001], in 162.4 Å² and 380 atoms; the film is strained by −0.8% and −4.3% in the plane and +1.9% along its normal", "values": {"valence_offset_eV": 2.62, "conduction_offset_eV": -1.37, "work_of_separation_J_per_m2": 0.93, "shortest_distance_across_A": 1.84, "interface_dipole_eV": 1.43, "alignment": "straddling (type I), with the lower conduction edge in MgAs₄ and the higher valence edge in MgAs₄"}, "standard_errors": {"work_of_separation_J_per_m2": 0.01, "valence_offset_eV": 0.17, "conduction_offset_eV": 0.17, "interface_dipole_eV": 0.07}, "definitions": {"valence_offset_eV": "The film's valence edge less the substrate's.", "conduction_offset_eV": "The film's conduction edge less the substrate's.", "work_of_separation_J_per_m2": "The energy to part the interface into two relaxed slabs, with the film still strained.", "shortest_distance_across_A": "The shortest distance between an atom of the substrate and one of the film.", "interface_dipole_eV": "How far joining raises the film's levels against the substrate's, from where a common vacuum level puts them.", "standard_errors": "Rough allowances for tied endings, a field in a slab, charge in r²SCAN's bands or a semimetal's gap on the k-mesh. They aren't statistical, and leave out the method's own error."}, "search": ["the learned potential PET-MAD, with D3's dispersion, relaxed 128 placings of 4 pairs of endings, and has a work of separation of 1.04 J/m² for this one", "Gd₂O₃ ends, before relaxing and in one cell of its face, in GdO₃, Gd₃O₂ at 0.4 Å, O at 0.6 Å, Gd₃O₃ at 2.1 Å", "MgAs₄ ends, before relaxing and in one cell of its face, in Mg, As at 0.9 Å, As₂ at 1.5 Å, As at 2.0 Å (the cut goes through a plane of As₃, and leaves it partly filled, with As)", "MgAs₄ is chiral, and the search may have laid it in either hand", "the potential has no spin, and was given Y in place of Gd"], "other_endings": ["in the same DFT with Gd₂O₃ ending in Gd₃O₃, GdO₃ at 0.4 Å, GdO₃ at 1.9 Å, Gd₃O₂ at 2.2 Å, which ranks 0.02 J/m² behind: valence offset +2.27 eV, conduction offset −1.72 eV, dipole +1.29 eV and work of separation 0.91 J/m², with a bare ionisation energy of 5.69 eV for Gd₂O₃ and As–O nearest across (its joined cell's furthest atom, of As, moved 1.20 Å; less sure, for states deep in a bare slab's gap and an unsettled relaxation)", "in the same DFT with Gd₂O₃ ending in Gd₃O₃, GdO₃ at 0.4 Å, GdO₃ at 1.9 Å, Gd₃O₂ at 2.2 Å and MgAs₄ ending in Mg, As at 1.1 Å, As at 1.5 Å, As at 2.0 Å (the cut goes through a plane of As₂, and leaves it partly filled, with As), which ranks 0.11 J/m² behind: valence offset +1.78 eV, conduction offset −2.21 eV, dipole +1.15 eV and work of separation 0.80 J/m², with a bare ionisation energy of 5.69 eV for Gd₂O₃, a bare ionisation energy of 5.05 eV for MgAs₄ and Mg–O nearest across (its joined cell's furthest atom, of Mg, moved 0.94 Å; less sure, for states deep in a bare slab's gap)", "another pair of endings ties with the first, in this ranking or in the potential's alone, so its values could have come first"], "bonding": "shortest distance across 1.84 Å (As–O, the film's atom first); contacts within 1.17 times their covalent radii and 0.7 Å of both atoms' shortest: As–O 0.6 per nm² at 1.84 Å, Mg–O 2.5 per nm² at 1.90–2.05 Å, As–Gd 5.5 per nm² at 2.78–3.53 Å", "structure": {"cell_A": [[6.187, 8.75, 0.0], [-12.375, 8.75, 0.0], [0.0, 0.0, 57.6]], "symbols": "Gd O O O Gd Gd O O O Gd O Gd O O Gd Gd O O Gd O Gd O O O Gd Gd O O O Gd O Gd O O Gd Gd O O Gd O Gd O O O Gd Gd O O O Gd O Gd O O Gd Gd O O Gd O Gd O O O Gd Gd O O O Gd O Gd O O Gd Gd O O Gd O Gd O O O Gd Gd O O O Gd O Gd O O Gd Gd O O Gd O Gd O O O Gd Gd O O O Gd O Gd O O Gd Gd O O Gd O Gd O O O Gd Gd O O O Gd O Gd O O Gd Gd O O Gd O Gd O O O Gd Gd O O O Gd O Gd O O Gd Gd O O Gd O Gd O O O Gd Gd O O O Gd O Gd O O Gd Gd O O Gd O Gd O O O Gd Gd O O O Gd O Gd O O Gd Gd O O Gd O Mg As As As As Mg As As As As As As As As Mg Mg As As As As As As As As Mg Mg As As As As As As As As Mg Mg As As As As As As As As Mg Mg As As As As As As As As Mg Mg As As As As As As As As Mg Mg As As As As As As As As Mg Mg As As As As As As As As Mg As As As As Mg Mg As As As As Mg As As As As As As As As Mg Mg As As As As As As As As Mg Mg As As As As As As As As Mg Mg As As As As As As As As Mg Mg As As As As As As As As Mg Mg As As As As As As As As Mg Mg As As As As As As As As Mg Mg As As As As As As As As Mg As As As As Mg", "substrate_atoms": 200, "positions_from_the_learned_potential_A": [[1.77, 5.19, 7.15], [5.5, 8.12, 7.12], [-7.15, 9.62, 7.08], [-8.4, 13.95, 7.2], [-7.93, 11.72, 7.34], [-1.78, 7.34, 7.35], [-5.81, 12.05, 7.48], [2.1, 3.13, 7.42], [-0.42, 5.6, 7.31], [-4.99, 9.95, 7.5], [-0.76, 8.65, 8.68], [4.45, 6.7, 8.7], [2.08, 6.52, 8.82], [-0.49, 2.3, 8.97], [-1.51, 4.33, 8.93], [-7.76, 8.74, 9.0], [-5.69, 15.15, 9.1], [-8.32, 10.93, 9.34], [-10.67, 10.77, 9.28], [-5.51, 8.86, 9.34], [-1.33, 7.49, 10.7], [-5.69, 12.04, 10.74], [-8.27, 14.42, 10.72], [-0.48, 5.33, 10.83], [1.74, 5.74, 10.92], [-4.46, 10.14, 10.91], [2.07, 3.52, 10.98], [0.83, 7.92, 11.06], [-11.51, 9.54, 11.08], [-7.92, 12.19, 11.14], [3.95, 8.74, 12.43], [-4.83, 13.26, 12.51], [-2.35, 6.8, 12.52], [-8.54, 10.62, 12.65], [-7.73, 15.31, 12.75], [1.55, 2.19, 12.75], [-0.74, 2.5, 12.84], [2.35, 6.32, 12.97], [1.74, 8.61, 12.98], [-7.04, 13.13, 13.07], [-4.45, 9.71, 14.4], [2.24, 3.55, 14.47], [-0.86, 5.19, 14.49], [-11.36, 9.63, 14.57], [-1.74, 7.38, 14.64], [-7.93, 11.76, 14.64], [0.49, 7.81, 14.71], [5.18, 7.49, 14.79], [-6.68, 9.86, 14.81], [1.35, 5.61, 14.88], [-6.93, 13.05, 16.22], [1.35, 2.32, 16.3], [-4.1, 10.89, 16.31], [2.6, 6.7, 16.44], [-7.73, 8.75, 16.54], [-1.55, 4.38, 16.54], [-8.79, 10.8, 16.63], [-2.08, 6.61, 16.76], [-7.54, 15.18, 16.77], [0.74, 4.45, 16.85], [-7.54, 11.89, 18.19], [0.49, 7.64, 18.26], [-11.36, 10.02, 18.28], [-6.68, 9.69, 18.36], [-4.45, 10.12, 18.43], [1.74, 5.74, 18.43], [5.18, 7.87, 18.5], [-5.33, 12.31, 18.58], [-8.43, 13.95, 18.6], [-1.74, 7.79, 18.67], [0.85, 4.33, 19.94], [-7.95, 8.88, 20.07], [-8.57, 11.14, 20.05], [-5.47, 15.0, 20.24], [-10.82, 10.89, 20.3], [4.64, 6.56, 20.28], [2.35, 6.88, 20.33], [-3.82, 10.72, 20.49], [-1.32, 4.21, 20.49], [-10.17, 8.72, 20.62], [1.78, 5.3, 21.87], [5.24, 7.93, 22.09], [-7.05, 9.59, 22.05], [-8.29, 13.97, 22.01], [-7.92, 11.76, 22.19], [-1.77, 7.35, 22.09], [-5.69, 12.19, 22.23], [2.1, 3.09, 22.3], [-0.47, 5.47, 22.29], [-4.81, 10.07, 22.36], [-0.8, 8.69, 23.66], [4.41, 6.68, 23.73], [2.14, 6.61, 23.53], [-0.35, 2.44, 23.8], [-4.58, 13.13, 23.95], [-7.87, 8.8, 23.99], [-5.89, 14.84, 23.92], [-8.38, 10.99, 24.18], [-10.56, 10.77, 24.17], [-5.5, 8.97, 24.59], [-1.32, 13.94, 7.15], [-3.78, 8.12, 7.12], [2.13, 9.62, 7.08], [-5.31, 5.2, 7.2], [1.35, 11.72, 7.34], [-4.88, 16.09, 7.35], [-2.71, 3.3, 7.48], [-1.0, 11.88, 7.42], [-3.51, 14.35, 7.31], [4.29, 9.95, 7.5], [-10.04, 8.65, 8.68], [-4.83, 6.7, 8.7], [-7.2, 6.52, 8.82], [-3.58, 11.05, 8.97], [-4.6, 13.08, 8.93], [1.52, 8.74, 9.0], [-2.59, 6.4, 9.1], [0.96, 10.93, 9.34], [-1.39, 10.77, 9.28], [3.77, 8.86, 9.34], [-4.43, 16.24, 10.7], [-2.6, 3.29, 10.74], [-5.17, 5.67, 10.72], [-3.57, 14.08, 10.83], [-7.54, 5.74, 10.92], [-1.36, 1.39, 10.91], [-1.02, 12.27, 10.98], [-8.45, 7.92, 11.06], [-2.23, 9.54, 11.08], [-4.82, 3.44, 11.14], [-5.33, 8.74, 12.43], [-1.74, 4.51, 12.51], [-5.45, 15.55, 12.52], [0.74, 10.62, 12.65], [-4.64, 6.56, 12.75], [-1.55, 10.94, 12.75], [-3.83, 11.25, 12.84], [-6.93, 6.32, 12.97], [-7.54, 8.61, 12.98], [-3.95, 4.38, 13.07], [-1.35, 0.96, 14.4], [-0.86, 12.3, 14.47], [-3.95, 13.94, 14.49], [-2.08, 9.63, 14.57], [-4.83, 16.13, 14.64], [1.35, 11.76, 14.64], [-8.79, 7.81, 14.71], [-4.1, 7.49, 14.79], [2.6, 9.86, 14.81], [-7.93, 5.61, 14.88], [-3.83, 4.3, 16.22], [-1.74, 11.07, 16.3], [-1.01, 2.14, 16.31], [-6.68, 6.7, 16.44], [1.55, 8.75, 16.54], [-4.64, 13.13, 16.54], [0.49, 10.8, 16.63], [-5.18, 15.36, 16.76], [-4.45, 6.43, 16.77], [-2.35, 13.2, 16.85], [-4.45, 3.14, 18.19], [-8.79, 7.64, 18.26], [-2.08, 10.02, 18.28], [2.6, 9.69, 18.36], [-1.35, 1.37, 18.43], [-7.54, 5.74, 18.43], [-4.1, 7.87, 18.5], [-2.24, 3.56, 18.58], [-5.33, 5.2, 18.6], [-11.02, 7.79, 18.67], [-2.24, 13.14, 19.96], [1.36, 8.88, 20.04], [0.74, 11.15, 20.03], [-2.36, 6.23, 20.19], [-1.54, 10.97, 20.24], [-4.66, 6.57, 20.25], [-6.9, 6.89, 20.33], [-0.76, 1.93, 20.56], [-4.44, 13.02, 20.51], [-0.87, 8.77, 20.6], [-7.52, 5.4, 21.91], [-3.98, 7.99, 21.99], [2.3, 9.58, 21.99], [-5.12, 5.28, 22.05], [1.4, 11.79, 22.09], [-4.89, 16.09, 22.29], [-2.57, 3.44, 22.29], [-0.89, 11.93, 22.2], [-3.56, 14.23, 22.35], [-1.69, 1.24, 22.52], [-10.08, 8.77, 23.66], [-4.89, 6.82, 23.66], [-7.06, 6.86, 23.44], [-3.43, 11.21, 23.55], [-1.46, 4.36, 23.89], [1.55, 8.63, 23.88], [-2.6, 6.34, 24.0], [0.98, 10.91, 24.09], [-1.34, 10.86, 24.0], [3.72, 8.7, 24.6], [-3.33, 12.0, 50.32], [-0.68, 11.99, 50.52], [-0.08, 8.46, 50.04], [-4.54, 14.17, 49.8], [-7.04, 5.27, 49.23], [-6.6, 13.41, 48.33], [-0.28, 10.43, 48.69], [-2.67, 2.55, 48.38], [-2.97, 13.8, 47.96], [0.0, 0.08, 47.81], [-2.31, 9.75, 47.44], [2.45, 7.8, 47.27], [-5.66, 11.52, 46.83], [-6.13, 15.48, 46.61], [1.36, 11.64, 46.64], [-3.2, 11.75, 45.93], [2.7, 5.83, 45.86], [2.02, 9.34, 45.46], [-4.22, 15.8, 45.11], [-0.75, 11.95, 44.96], [-7.65, 15.36, 44.76], [-0.04, 8.54, 44.51], [-4.31, 13.56, 44.29], [-6.95, 5.34, 43.89], [4.11, 9.03, 43.78], [-6.73, 13.41, 43.18], [-0.33, 10.51, 43.08], [-2.77, 2.62, 42.68], [-2.72, 13.72, 42.46], [-12.3, 8.81, 42.21], [-2.36, 9.75, 42.0], [2.4, 7.83, 41.76], [-5.71, 11.56, 41.54], [-6.16, 15.4, 41.14], [1.34, 11.71, 41.03], [-3.29, 11.71, 40.43], [2.69, 5.86, 40.33], [2.03, 9.37, 39.93], [-4.2, 15.78, 39.71], [-0.81, 11.93, 39.46], [-7.65, 15.36, 39.25], [-0.04, 8.54, 39.01], [-4.31, 13.56, 38.78], [-6.95, 5.34, 38.39], [4.11, 9.03, 38.28], [-6.73, 13.41, 37.68], [-0.33, 10.51, 37.58], [-2.77, 2.62, 37.18], [-2.72, 13.72, 36.96], [-12.3, 8.81, 36.71], [-2.36, 9.75, 36.5], [2.4, 7.83, 36.25], [-5.71, 11.56, 36.03], [-6.16, 15.4, 35.64], [1.34, 11.71, 35.53], [-3.29, 11.71, 34.93], [2.69, 5.86, 34.82], [2.03, 9.37, 34.43], [-4.2, 15.78, 34.21], [-0.81, 11.93, 33.96], [-7.65, 15.36, 33.75], [-0.04, 8.54, 33.5], [-4.31, 13.56, 33.28], [-6.95, 5.34, 32.88], [4.11, 9.03, 32.77], [-6.73, 13.41, 32.17], [-0.33, 10.51, 32.07], [-2.77, 2.62, 31.67], [-2.72, 13.72, 31.45], [-12.33, 8.75, 31.09], [-2.37, 9.85, 31.02], [2.47, 7.78, 30.83], [-5.87, 11.53, 30.43], [-6.25, 15.35, 29.92], [1.39, 11.72, 30.09], [-3.43, 11.85, 29.45], [2.74, 5.87, 29.32], [2.17, 9.35, 29.01], [-4.29, 15.71, 28.52], [-0.86, 11.97, 28.8], [-7.71, 15.22, 28.0], [0.14, 8.3, 28.25], [-4.27, 13.48, 27.44], [-6.95, 5.34, 27.56], [3.76, 8.85, 26.61], [-0.35, 10.36, 27.11], [-1.98, 2.78, 26.41], [-2.46, 14.01, 25.91], [-2.44, 9.61, 26.19], [1.71, 11.53, 25.72], [-6.42, 7.62, 50.32], [-3.77, 7.61, 50.52], [-3.17, 4.08, 50.04], [-7.64, 9.8, 49.8], [-3.95, 9.65, 49.23], [-9.69, 9.03, 48.33], [-3.37, 6.05, 48.69], [0.43, 6.93, 48.38], [-6.06, 9.42, 47.96], [3.09, 4.46, 47.81], [-5.41, 5.37, 47.44], [-0.64, 3.43, 47.27], [-8.75, 7.14, 46.83], [-9.22, 11.11, 46.61], [-1.73, 7.26, 46.64], [-6.29, 7.37, 45.93], [-0.39, 1.46, 45.86], [-1.07, 4.97, 45.46], [-7.31, 11.42, 45.11], [-3.84, 7.57, 44.96], [-10.75, 10.99, 44.76], [-3.13, 4.17, 44.51], [-7.4, 9.19, 44.29], [-3.86, 9.72, 43.89], [1.01, 4.66, 43.78], [-9.82, 9.04, 43.18], [-3.42, 6.14, 43.08], [0.33, 7.0, 42.68], [-5.82, 9.34, 42.46], [-9.21, 13.19, 42.21], [-5.45, 5.38, 42.0], [-0.7, 3.45, 41.76], [-8.8, 7.18, 41.54], [-9.25, 11.03, 41.14], [-1.75, 7.34, 41.03], [-6.38, 7.34, 40.43], [-0.4, 1.49, 40.33], [-1.06, 5.0, 39.93], [-7.29, 11.41, 39.71], [-3.9, 7.56, 39.46], [-10.75, 10.99, 39.25], [-3.13, 4.17, 39.01], [-7.4, 9.19, 38.78], [-3.86, 9.72, 38.39], [1.01, 4.66, 38.28], [-9.82, 9.04, 37.68], [-3.42, 6.14, 37.58], [0.33, 7.0, 37.18], [-5.82, 9.34, 36.96], [-9.21, 13.19, 36.71], [-5.45, 5.38, 36.5], [-0.7, 3.45, 36.25], [-8.8, 7.18, 36.03], [-9.25, 11.03, 35.64], [-1.75, 7.34, 35.53], [-6.38, 7.34, 34.93], [-0.4, 1.49, 34.82], [-1.06, 5.0, 34.43], [-7.29, 11.41, 34.21], [-3.9, 7.56, 33.96], [-10.75, 10.99, 33.75], [-3.13, 4.17, 33.5], [-7.4, 9.19, 33.28], [-3.86, 9.72, 32.88], [1.01, 4.66, 32.77], [-9.82, 9.04, 32.17], [-3.42, 6.14, 32.07], [0.33, 7.0, 31.67], [-5.82, 9.34, 31.45], [-9.23, 13.07, 31.12], [-5.46, 5.42, 31.01], [-0.61, 3.33, 30.92], [-8.95, 7.15, 30.43], [-9.37, 10.93, 29.92], [-1.76, 7.44, 30.17], [-6.58, 7.41, 29.35], [-0.51, 1.5, 29.28], [-1.09, 5.05, 29.35], [-7.43, 11.38, 28.52], [-4.04, 7.51, 28.82], [1.48, 2.17, 28.02], [-2.94, 4.01, 28.27], [-7.48, 9.17, 27.35], [-4.04, 9.71, 27.83], [0.86, 4.77, 27.71], [-3.26, 6.09, 27.05], [0.88, 7.0, 26.31], [-5.65, 10.1, 26.01], [-5.21, 5.22, 25.97], [-1.47, 7.47, 25.16]], "relaxed_positions_A": [[1.77, 5.19, 7.15], [5.5, 8.12, 7.12], [-7.15, 9.62, 7.08], [-8.4, 13.95, 7.2], [-7.93, 11.72, 7.34], [-1.78, 7.34, 7.35], [-5.81, 12.05, 7.48], [2.1, 3.13, 7.42], [-0.42, 5.6, 7.31], [-4.99, 9.95, 7.5], [-0.76, 8.65, 8.68], [4.45, 6.7, 8.7], [2.08, 6.52, 8.82], [-0.49, 2.3, 8.97], [-1.51, 4.33, 8.93], [-7.76, 8.74, 9.0], [-5.69, 15.15, 9.1], [-8.32, 10.93, 9.34], [-10.67, 10.77, 9.28], [-5.51, 8.86, 9.34], [-1.33, 7.49, 10.7], [-5.69, 12.04, 10.74], [-8.27, 14.42, 10.72], [-0.48, 5.33, 10.83], [1.74, 5.74, 10.92], [-4.46, 10.14, 10.91], [2.07, 3.52, 10.98], [0.83, 7.92, 11.06], [-11.51, 9.54, 11.08], [-7.92, 12.19, 11.14], [3.95, 8.74, 12.43], [-4.83, 13.26, 12.51], [-2.35, 6.8, 12.52], [-8.54, 10.62, 12.65], [-7.73, 15.31, 12.75], [1.55, 2.19, 12.75], [-0.74, 2.5, 12.84], [2.35, 6.32, 12.97], [1.74, 8.61, 12.98], [-7.04, 13.13, 13.07], [-4.45, 9.71, 14.4], [2.24, 3.55, 14.47], [-0.86, 5.19, 14.49], [-11.36, 9.63, 14.57], [-1.74, 7.38, 14.64], [-7.93, 11.76, 14.64], [0.49, 7.81, 14.71], [5.18, 7.49, 14.79], [-6.68, 9.86, 14.81], [1.35, 5.61, 14.88], [-6.93, 13.05, 16.22], [1.35, 2.32, 16.3], [-4.1, 10.89, 16.31], [2.6, 6.7, 16.44], [-7.73, 8.75, 16.54], [-1.55, 4.38, 16.54], [-8.79, 10.8, 16.63], [-2.08, 6.61, 16.76], [-7.54, 15.18, 16.77], [0.74, 4.45, 16.85], [-7.54, 11.89, 18.19], [0.49, 7.64, 18.26], [-11.36, 10.02, 18.28], [-6.68, 9.69, 18.36], [-4.45, 10.12, 18.43], [1.74, 5.74, 18.43], [5.18, 7.87, 18.5], [-5.33, 12.31, 18.58], [-8.43, 13.95, 18.6], [-1.74, 7.79, 18.67], [0.84, 4.32, 19.97], [-7.95, 8.89, 20.11], [-8.56, 11.15, 20.09], [-5.46, 15.02, 20.28], [-10.84, 10.88, 20.36], [4.64, 6.58, 20.33], [2.35, 6.87, 20.38], [-3.84, 10.71, 20.53], [-1.33, 4.2, 20.55], [-10.15, 8.72, 20.66], [1.77, 5.3, 21.93], [5.25, 7.91, 22.18], [-7.07, 9.57, 22.14], [-8.28, 13.99, 22.08], [-7.94, 11.77, 22.24], [-1.76, 7.36, 22.16], [-5.69, 12.2, 22.31], [2.1, 3.08, 22.39], [-0.48, 5.48, 22.34], [-4.81, 10.05, 22.43], [-0.81, 8.68, 23.77], [4.41, 6.67, 23.86], [2.12, 6.56, 23.66], [-0.32, 2.47, 23.86], [-4.62, 13.11, 24.04], [-7.86, 8.84, 24.13], [-5.86, 14.88, 24.04], [-8.34, 11.06, 24.29], [-10.55, 10.83, 24.35], [-5.47, 9.0, 24.69], [-1.32, 13.94, 7.15], [-3.78, 8.12, 7.12], [2.13, 9.62, 7.08], [-5.31, 5.2, 7.2], [1.35, 11.72, 7.34], [-4.88, 16.09, 7.35], [-2.71, 3.3, 7.48], [-1.0, 11.88, 7.42], [-3.51, 14.35, 7.31], [4.29, 9.95, 7.5], [-10.04, 8.65, 8.68], [-4.83, 6.7, 8.7], [-7.2, 6.52, 8.82], [-3.58, 11.05, 8.97], [-4.6, 13.08, 8.93], [1.52, 8.74, 9.0], [-2.59, 6.4, 9.1], [0.96, 10.93, 9.34], [-1.39, 10.77, 9.28], [3.77, 8.86, 9.34], [-4.43, 16.24, 10.7], [-2.6, 3.29, 10.74], [-5.17, 5.67, 10.72], [-3.57, 14.08, 10.83], [-7.54, 5.74, 10.92], [-1.36, 1.39, 10.91], [-1.02, 12.27, 10.98], [-8.45, 7.92, 11.06], [-2.23, 9.54, 11.08], [-4.82, 3.44, 11.14], [-5.33, 8.74, 12.43], [-1.74, 4.51, 12.51], [-5.45, 15.55, 12.52], [0.74, 10.62, 12.65], [-4.64, 6.56, 12.75], [-1.55, 10.94, 12.75], [-3.83, 11.25, 12.84], [-6.93, 6.32, 12.97], [-7.54, 8.61, 12.98], [-3.95, 4.38, 13.07], [-1.35, 0.96, 14.4], [-0.86, 12.3, 14.47], [-3.95, 13.94, 14.49], [-2.08, 9.63, 14.57], [-4.83, 16.13, 14.64], [1.35, 11.76, 14.64], [-8.79, 7.81, 14.71], [-4.1, 7.49, 14.79], [2.6, 9.86, 14.81], [-7.93, 5.61, 14.88], [-3.83, 4.3, 16.22], [-1.74, 11.07, 16.3], [-1.01, 2.14, 16.31], [-6.68, 6.7, 16.44], [1.55, 8.75, 16.54], [-4.64, 13.13, 16.54], [0.49, 10.8, 16.63], [-5.18, 15.36, 16.76], [-4.45, 6.43, 16.77], [-2.35, 13.2, 16.85], [-4.45, 3.14, 18.19], [-8.79, 7.64, 18.26], [-2.08, 10.02, 18.28], [2.6, 9.69, 18.36], [-1.35, 1.37, 18.43], [-7.54, 5.74, 18.43], [-4.1, 7.87, 18.5], [-2.24, 3.56, 18.58], [-5.33, 5.2, 18.6], [-11.02, 7.79, 18.67], [-2.26, 13.14, 20.01], [1.37, 8.89, 20.08], [0.76, 11.17, 20.08], [-2.36, 6.23, 20.22], [-1.55, 10.97, 20.29], [-4.66, 6.57, 20.3], [-6.91, 6.88, 20.38], [-0.78, 1.91, 20.6], [-4.45, 13.02, 20.56], [-0.86, 8.78, 20.64], [-7.52, 5.4, 21.99], [-3.98, 7.97, 22.05], [2.3, 9.56, 22.06], [-5.14, 5.29, 22.14], [1.41, 11.79, 22.17], [-4.87, 16.11, 22.37], [-2.56, 3.45, 22.38], [-0.9, 11.92, 22.28], [-3.58, 14.22, 22.44], [-1.68, 1.24, 22.62], [-10.08, 8.83, 23.77], [-4.89, 6.83, 23.78], [-7.1, 6.84, 23.6], [-3.42, 11.2, 23.63], [-1.46, 4.38, 24.01], [1.54, 8.62, 23.98], [-2.6, 6.37, 24.11], [1.01, 10.92, 24.21], [-1.31, 10.84, 24.12], [3.74, 8.71, 24.71], [-3.3, 11.98, 50.55], [-0.64, 11.98, 50.75], [-0.04, 8.45, 50.27], [-4.51, 14.16, 50.03], [-7.01, 5.26, 49.45], [-6.56, 13.4, 48.56], [-0.24, 10.42, 48.91], [-2.63, 2.54, 48.6], [-2.94, 13.78, 48.18], [0.03, 0.07, 48.03], [-2.28, 9.74, 47.67], [2.48, 7.79, 47.5], [-5.62, 11.51, 47.06], [-6.1, 15.47, 46.83], [1.39, 11.63, 46.87], [-3.17, 11.73, 46.15], [2.73, 5.82, 46.09], [2.06, 9.33, 45.69], [-4.19, 15.79, 45.34], [-0.71, 11.94, 45.18], [-7.62, 15.35, 44.98], [-0.01, 8.53, 44.74], [-4.28, 13.55, 44.51], [-6.92, 5.33, 44.12], [4.14, 9.02, 44.01], [-6.7, 13.4, 43.41], [-0.3, 10.5, 43.31], [-2.73, 2.61, 42.91], [-2.69, 13.71, 42.69], [-12.27, 8.8, 42.44], [-2.33, 9.74, 42.23], [2.43, 7.82, 41.98], [-5.67, 11.55, 41.76], [-6.12, 15.39, 41.37], [1.38, 11.7, 41.26], [-3.25, 11.7, 40.66], [2.72, 5.85, 40.55], [2.06, 9.36, 40.16], [-4.17, 15.77, 39.94], [-0.78, 11.92, 39.69], [-7.62, 15.35, 39.48], [-0.01, 8.53, 39.23], [-4.28, 13.55, 39.01], [-6.92, 5.33, 38.61], [4.14, 9.02, 38.5], [-6.7, 13.4, 37.9], [-0.3, 10.5, 37.8], [-2.73, 2.61, 37.4], [-2.69, 13.71, 37.18], [-12.27, 8.8, 36.93], [-2.33, 9.74, 36.73], [2.43, 7.82, 36.48], [-5.67, 11.55, 36.26], [-6.12, 15.39, 35.86], [1.38, 11.7, 35.75], [-3.25, 11.7, 35.15], [2.72, 5.85, 35.05], [2.06, 9.36, 34.65], [-4.17, 15.77, 34.43], [-0.78, 11.92, 34.18], [-7.62, 15.35, 33.97], [-0.01, 8.53, 33.73], [-4.28, 13.55, 33.5], [-6.92, 5.33, 33.11], [4.14, 9.02, 33.0], [-6.7, 13.4, 32.4], [-0.3, 10.5, 32.3], [-2.73, 2.61, 31.9], [-2.69, 13.71, 31.68], [-12.27, 8.72, 31.28], [-2.34, 9.82, 31.24], [2.5, 7.77, 31.03], [-5.87, 11.53, 30.64], [-6.2, 15.32, 30.1], [1.44, 11.69, 30.3], [-3.41, 11.8, 29.72], [2.79, 5.86, 29.52], [2.2, 9.32, 29.18], [-4.21, 15.66, 28.72], [-0.85, 11.95, 29.03], [-7.67, 15.27, 28.16], [0.16, 8.27, 28.46], [-4.44, 13.44, 27.55], [-6.96, 5.3, 27.76], [3.76, 8.86, 26.73], [-0.33, 10.34, 27.32], [-1.97, 2.78, 26.54], [-2.48, 13.28, 26.29], [-2.43, 9.65, 26.37], [1.72, 11.51, 25.87], [-6.39, 7.61, 50.55], [-3.74, 7.6, 50.75], [-3.14, 4.07, 50.27], [-7.6, 9.78, 50.03], [-3.92, 9.64, 49.45], [-9.66, 9.02, 48.56], [-3.34, 6.04, 48.91], [0.46, 6.92, 48.6], [-6.03, 9.41, 48.18], [3.13, 4.44, 48.03], [-5.37, 5.36, 47.67], [-0.61, 3.42, 47.5], [-8.72, 7.13, 47.06], [-9.19, 11.1, 46.83], [-1.7, 7.25, 46.87], [-6.26, 7.36, 46.15], [-0.36, 1.44, 46.09], [-1.04, 4.96, 45.69], [-7.28, 11.41, 45.34], [-3.81, 7.56, 45.18], [-10.71, 10.98, 44.98], [-3.1, 4.16, 44.74], [-7.37, 9.18, 44.51], [-3.82, 9.71, 44.12], [1.05, 4.64, 44.01], [-9.79, 9.02, 43.41], [-3.39, 6.12, 43.31], [0.36, 6.99, 42.91], [-5.78, 9.33, 42.69], [-9.17, 13.18, 42.44], [-5.42, 5.37, 42.23], [-0.66, 3.44, 41.98], [-8.77, 7.17, 41.76], [-9.22, 11.02, 41.37], [-1.72, 7.33, 41.26], [-6.35, 7.32, 40.66], [-0.37, 1.48, 40.55], [-1.03, 4.99, 40.16], [-7.26, 11.39, 39.94], [-3.87, 7.55, 39.69], [-10.71, 10.98, 39.48], [-3.1, 4.16, 39.23], [-7.37, 9.18, 39.01], [-3.82, 9.71, 38.61], [1.05, 4.64, 38.5], [-9.79, 9.02, 37.9], [-3.39, 6.12, 37.8], [0.36, 6.99, 37.4], [-5.78, 9.33, 37.18], [-9.17, 13.18, 36.93], [-5.42, 5.37, 36.73], [-0.66, 3.44, 36.48], [-8.77, 7.17, 36.26], [-9.22, 11.02, 35.86], [-1.72, 7.33, 35.75], [-6.35, 7.32, 35.15], [-0.37, 1.48, 35.05], [-1.03, 4.99, 34.65], [-7.26, 11.39, 34.43], [-3.87, 7.55, 34.18], [-10.71, 10.98, 33.97], [-3.1, 4.16, 33.73], [-7.37, 9.18, 33.5], [-3.82, 9.71, 33.11], [1.05, 4.64, 33.0], [-9.79, 9.02, 32.4], [-3.39, 6.12, 32.3], [0.36, 6.99, 31.9], [-5.78, 9.33, 31.68], [-9.19, 13.04, 31.3], [-5.43, 5.41, 31.22], [-0.58, 3.32, 31.12], [-8.9, 7.14, 30.65], [-9.34, 10.9, 30.08], [-1.75, 7.41, 30.38], [-6.56, 7.47, 29.55], [-0.49, 1.48, 29.48], [-1.05, 5.04, 29.53], [-7.4, 11.35, 28.68], [-4.03, 7.48, 28.96], [1.5, 2.15, 28.17], [-2.9, 4.0, 28.43], [-7.46, 9.16, 27.49], [-4.04, 9.7, 27.99], [0.92, 4.77, 27.89], [-3.29, 6.04, 27.18], [0.86, 7.01, 26.47], [-5.64, 10.13, 26.13], [-5.27, 5.19, 26.1], [-1.5, 7.48, 25.29]], "largest_force_eV_per_A": 0.119}, "notes_on_the_results": {"warnings": ["Alone, the slab of MgAs₄ has states deep in its gap, as a face that isn't fully reconstructed does. Its bare levels, the dipole and the work may therefore be far from a real surface's, and so may the line-up where the crystals hardly bond.", "Relaxation hadn't settled in the joined cell (0.12 eV/Å)."]}, "run_times": ["structure search with the learned potential PET-MAD and D3 (380 atoms): 2,545 s on 16 vCPUs (AMD EPYC).", "r²SCAN+rVV10 potentials and edges of a bulk crystal in our DFT code (40 atoms): 15 s on 16 vCPUs (AMD EPYC).", "HSE06 band edges of a bulk crystal in our DFT code (40 atoms): 206 s on 60 vCPUs (AMD EPYC).", "r²SCAN+rVV10 potentials and edges of a bulk crystal in our DFT code (20 atoms): 9 s on 16 vCPUs (AMD EPYC).", "HSE06 band edges of a bulk crystal in our DFT code (20 atoms): 27 s on 16 vCPUs (AMD EPYC).", "r²SCAN+rVV10 relaxation of a slab in our DFT code, 7 runs (380 atoms): 11,448 to 16,407 s each on 60 vCPUs (Intel Xeon).", "r²SCAN+rVV10 single point of a slab in our DFT code, 3 runs (380 atoms): 3,811 to 5,471 s each on 60 vCPUs (Intel Xeon).", "r²SCAN+rVV10 relaxation of a slab in our DFT code, 2 runs (200 atoms): 1,702 to 2,530 s each on 16 vCPUs (AMD EPYC, Intel Xeon).", "r²SCAN+rVV10 single point of a slab in our DFT code, 2 runs (200 atoms): 459 to 490 s each on 16 vCPUs (AMD EPYC).", "r²SCAN+rVV10 relaxation of a slab in our DFT code, 2 runs (180 atoms): 571 to 840 s each on 16 vCPUs (AMD EPYC).", "r²SCAN+rVV10 single point of a slab in our DFT code, 2 runs (180 atoms): 193 to 226 s each on 16 vCPUs (AMD EPYC, Intel Xeon)."]}